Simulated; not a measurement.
{"formula": "CaLaRh2Al", "space_group": "Imm2", "property": "Bader charges", "method": {"name": "r²SCAN, with Bader's analysis of the density", "program": "our DFT code", "known_error": "In our tests on over 100 crystals, our DFT code's and VASP's mean charges of an element differed by 0.01 e in the median, and by about 0.3 e at most, in perchlorates, where our DFT code's match a calculation with all the electrons."}, "notes": ["A Bader charge is not an oxidation state: in a salt it's usually smaller, and in an alloy it also counts how the atoms share the space.", "Our own script averages the atoms' charges, and gives any maximum of the density on a bond between two like atoms of a non-metal or metalloid to those atoms.", "Electrons between the atoms, as in an electride, count as an atom's unless the density has a maximum there."], "structure": {"cell": {"a": 4.029, "b": 5.92, "c": 8.989}, "sites": [["Ca", "2a", 0, 0, 0], ["La", "2a", 0, 0, 0.3901], ["Rh", "4d", 0, 0.2499, 0.7032], ["Al", "2b", 0, 0.5, 0.1982]], "relaxed_in": "r²SCAN", "starting_structure": "a guess, made by putting other elements into another crystal's structure, and relaxing or resizing it with learned potentials"}, "values": {"mean_charges_e": {"Ca": 1.34, "La": 1.3, "Rh": -1.94, "Al": 1.24}, "mean_basin_volumes_Å3": {"Ca": 13.9, "La": 23.0, "Rh": 28.8, "Al": 12.6}}, "ground_state": {"method": "r²SCAN", "program": "our DFT code", "energy_above_hull_meV_per_atom": 12, "magnetic_order": "none"}, "run_times": {"this_property": ["Our DFT code, r²SCAN single point with Bader charges (5 atoms, 864 k-points): 25 s on 4 vCPUs (AMD EPYC)."]}}